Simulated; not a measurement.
{"title": "Electromigration barriers: the Si antisite with a vacancy in Mo3Si", "crystal": {"formula": "Mo3Si", "structure": "A15", "space group": "Pm-3n (223)", "r²SCAN conventional cell's edges in Å, and its angles": [4.884, 4.884, 4.884, 90.0, 90.0, 90.0]}, "method": "Plane-wave PAW DFT in our DFT code, in a periodic cell of 128 sites, at the perfect crystal's lattice at 0 K, with no spin–orbit coupling or zero-point energy. The learned potential PET-MAD proposed the starting structures, and gives none of the values. Structures and vibrations are r²SCAN's, without spin, with 0.25 eV of Gaussian smearing and k-points about 0.23 Å⁻¹ apart. Energies are single points on an interpolated mesh that is three times as fine, extrapolated from 0.15 eV of smearing to none, each with a search for lower electronic and magnetic states at 0.32 Å⁻¹. PBEsol and RPBE take those structures, scaled to their own volumes of the crystal. The smooth cutoff's middle is 450 eV in r²SCAN and 360 eV in the others. Each energy is corrected to zero pressure, by r²SCAN's stress and bulk modulus. The vibrations of form 2, form 3 and form 4 were run separately, in 57 minutes on an H100, and aren't among its listed runs.", "lab_check": "This method missed its lab check. The main method differed from the measured values of 12 energies of vacancies' formation and migration by 12% on average; 5 elements' activation energies of self-diffusion by 3% on average; 5 elements' diffusion coefficients at high temperatures by a factor of 6.9 on average (all too low); 7 tracers' activation energies in compounds by 27% on average (5 too high); and 4 tracers' diffusion coefficients in compounds by a factor of 110 on average (all too low). Those are in Al, Co, Cu, Mo, MoSi2, Ni2Si, Ni3Al, NiAl, TiAl and W, and we found no firm value for Ru, Rh or Ir. Only the compounds' tracers were outside our limits. Compounds were taken as exactly stoichiometric, though a slight excess of one element can move their energies by more than these misses.", "our_tests": "In r²SCAN, in five or six crystals of high symmetry, cells of over twice the size moved 24 single defects' formation energies by 2% on average (0.13 eV at most), and 10 vacancies' barriers by 2% (0.08 eV). One of those cells' 9 searches for an interstitial missed its lowest form, by 0.2 eV. Denser k-points moved such energies by under 1% on average, and prefactors by up to threefold. A second search, on another potential, repeated 20 of 20 defects' barriers, and VASP's single points differed on 13 by under 1% on average (0.04 eV at most). A search can still miss a lower form or route. ", "about": "As this defect travels it carries 2 Mo atoms the other way and 1 Si atom with it. A migration barrier is the highest saddle of the lowest route found on which the defect advances without end, over the lowest form that has the same atoms, which needn't lie on that route. How much it carries depends on its number too, so the activation energy adds its formation energy, with atoms taken from or given to the bulk. That is an effective energy at 300 °C, with the chemical potentials that the bulk's single defects set at the exact composition. Rates are from classical harmonic transition-state theory, with the forms in equilibrium with each other, and are poor for barriers under about 0.15 eV. All methods use r²SCAN's vibrations of all the free atoms, in which any mode under 1.0 THz counts as that, but for a saddle's unstable one. Diffusion is that of a walk on the listed hops. A hop with no prefactor of its own takes that of r²SCAN's limiting one, and a form with no vibrations of its own takes the entropy of r²SCAN's lowest. The walk's count of parallel paths can be threefold off. The temperatures stand for a working chip, an accelerated test and the hottest step in making its wiring, at zero pressure. The current's force isn't calculated here. Lengths are in Å, volumes in Å³, charges in e and moments in μB. Bader charges are rough, and are left out where the program found their basins unstable.", "search": {"about": "The potential tried hops of near atoms of either element into an empty site, and of two in a chain where one alone fell back. The defect had to stay within about 5 Å across, with at most three further misplaced atoms or empty sites. It sought no saddle over 7 eV. r²SCAN screened the likely hops by single points, and refined the lowest routes by climbing-image elastic bands.", "on the potential": {"forms": 81, "elastic bands": 141}, "in r²SCAN": {"single points": 15, "relaxations": 5, "elastic bands": 3}}, "effective formation energy of its lowest form, eV": {"r²SCAN": 3.78, "PBEsol": 3.81, "RPBE": 3.41, "spread": "0.40 eV, or 11% of their mean size"}, "binding energy of form 1 against its parts far apart (Mo vacancy and Si on Mo's site), in eV, positive if bound": {"r²SCAN": 0.17, "PBEsol": 0.15, "RPBE": 0.14}, "supercell": [[9.7678, 9.7678, 0.0], [9.7678, 0.0, 9.7678], [9.7678, 0.0, -9.7678]], "perfect crystal, in r²SCAN": {"Si": {"mean Bader charge": -0.62, "mean Bader volume": 14.5}, "Mo": {"mean Bader charge": 0.21, "mean Bader volume": 14.6}}, "forms, with energies over each method's lowest": [{"form": 1, "energy, eV": {"r²SCAN": 0.0, "PBEsol": 0.0, "RPBE": 0.0}, "in r²SCAN": {"parts": [{"part": "Mo vacancy", "neighbours": {"Mo": "1 at 2.25, 1 at 2.28, 6 at 2.99, 1 at 3.02", "Si": "1 at 2.66, 1 at 2.68, 1 at 2.69, 1 at 2.73, 1 at 3.08"}, "neighbours in the perfect cell": {"Mo": "2 at 2.44, 8 at 2.99", "Si": "4 at 2.73"}, "neighbours' mean Bader charges": {"Mo": 0.23, "Si": -0.49}}, {"part": "Si on Mo's site", "neighbours": {"Mo": "2 at 2.38, 2 at 2.87, 1 at 2.90, 1 at 2.91, 1 at 3.00", "Si": "1 at 2.62, 1 at 2.70, 1 at 2.79, 1 at 2.82"}, "Bader charge": -0.05, "Bader volume": 13.8}], "the parts' distances from each other, from an antisite's lattice site": [2.99], "structure": {"elements, in order": "Si33Mo94", "positions": [[12.2342, 2.4623, -7.3163], [0.0191, -0.0069, -0.0142], [7.3273, 2.4448, -2.4515], [4.8861, 0.0012, -4.8838], [7.328, 2.4466, 2.4454], [4.8675, 0.0143, 0.0013], [17.1055, 2.4435, -2.4242], [4.8869, 0.001, 4.8888], [17.0945, 7.3282, -7.3268], [4.8415, 4.8459, -0.0026], [12.204, 2.4389, -2.4431], [9.7683, 0.0188, -4.9047], [12.2076, 2.4391, 2.4372], [9.7847, -0.0184, -0.0058], [12.1934, 2.4858, 7.3865], [9.7688, 0.0072, 4.8894], [12.2118, 7.3491, -2.4265], [9.7665, 4.8729, -4.8951], [12.2123, 7.352, 2.4237], [9.7759, 4.8821, -0.0049], [21.977, 7.3097, -2.4196], [9.768, 4.8794, 4.9], [17.0973, 2.4507, 2.4463], [14.6411, -0.0239, 0.0028], [17.092, 7.3294, -2.4445], [14.6502, 4.8834, -4.8853], [17.0946, 7.3254, 2.443], [14.6468, 4.8906, 0.0018], [17.0898, 7.3231, 7.3251], [14.6516, 4.8836, 4.8842], [21.9815, 7.3121, 2.4196], [19.556, 4.8381, 0.0034], [19.4831, 2.3189, 1.1983], [9.7875, 2.4578, -6.1943], [2.4213, 1.3855, 0.0171], [3.6842, 0.0102, 2.4488], [10.9999, 0.0185, -7.3295], [14.6465, 2.4471, 6.1014], [4.8759, 2.4332, -1.2126], [17.095, 3.6696, 4.8737], [7.3307, 1.2199, -4.8952], [8.5494, 0.0021, -2.4489], [6.1064, 0.0055, -2.4438], [4.8867, 2.4315, 1.2125], [14.6588, 2.4443, -6.096], [7.327, 3.6561, -0.0021], [7.3362, 1.2221, -0.001], [8.5522, 0.002, 2.4407], [6.1139, 0.0037, 2.4446], [14.6582, 2.441, -3.6587], [14.6465, 2.4359, -1.2179], [17.0974, 3.6633, -4.8768], [7.3321, 1.2255, 4.8921], [8.5414, -0.0034, 7.3291], [15.8691, -0.0002, -2.4341], [24.4259, 7.301, 1.2237], [14.6526, 7.3254, -6.1037], [26.8572, 8.5338, 0.0018], [7.3269, 6.0967, -0.0031], [8.5518, 4.8865, 2.4425], [15.8807, 4.8797, -7.3253], [9.7692, 2.4444, -3.6935], [9.7715, 2.4357, -1.2365], [12.213, 3.6766, -4.8781], [12.2104, 1.2168, -4.8864], [13.428, -0.0111, -2.4353], [10.9874, -0.0103, -2.4446], [9.7719, 2.439, 1.2144], [9.7708, 2.4426, 3.6615], [12.2118, 3.6594, -0.0026], [12.2115, 1.1866, -0.0025], [13.4274, -0.0072, 2.4394], [10.9894, -0.0094, 2.4379], [9.7668, 2.4477, 6.1134], [19.5169, 2.4268, -1.181], [12.2073, 3.669, 4.8845], [12.2096, 1.2265, 4.8922], [3.6647, 0.0273, -2.4434], [10.9878, 0.0167, 7.3203], [19.5404, 7.3213, 6.1062], [9.7731, 7.3305, -1.225], [21.9762, 8.5548, 4.8807], [12.2119, 6.1116, -4.8759], [13.4278, 4.8884, -2.4342], [10.9909, 4.8887, -2.4441], [9.7742, 7.333, 1.2252], [19.538, 7.3229, -6.1055], [12.2143, 8.6525, -0.0009], [12.2071, 6.1308, -0.0007], [13.4231, 4.8865, 2.4392], [10.9883, 4.8909, 2.4404], [19.5373, 7.3296, -3.662], [19.5269, 7.3077, -1.2242], [21.9758, 8.5477, -4.8833], [12.208, 6.1043, 4.8703], [13.4248, 4.8925, 7.3163], [20.7628, 4.8965, -2.4277], [14.6497, 2.4363, 1.2148], [14.6479, 2.4418, 3.6647], [17.0818, 3.6696, 0.0103], [17.1103, 1.2195, 0.0145], [8.5491, 0.0083, -7.3406], [15.8645, -0.0074, 2.436], [14.6478, 7.3291, -3.6614], [14.6473, 7.3391, -1.2175], [17.0959, 8.5471, -4.8872], [17.0935, 6.1053, -4.8851], [18.3005, 4.8833, -2.431], [15.8681, 4.8867, -2.4417], [14.6493, 7.3371, 1.2214], [14.6506, 7.3266, 3.6631], [17.0945, 8.5504, -0.0016], [17.0905, 6.1139, 0.004], [18.3059, 4.8873, 2.4307], [15.861, 4.892, 2.4404], [14.6492, 7.3252, 6.1056], [24.4216, 7.303, -1.2219], [17.095, 8.551, 4.8861], [17.0929, 6.1111, 4.8827], [8.5498, 4.8842, -2.4476], [15.8776, 4.879, 7.3248], [19.5292, 7.3155, 1.2308], [19.5351, 7.33, 3.6643], [21.9754, 8.4337, -0.0002], [21.9688, 5.9175, 0.0063], [13.4318, 4.8872, -7.3273], [20.7633, 4.9179, 2.4678]]}}}, {"form": 2, "energy, eV": {"r²SCAN": 0.08, "PBEsol": 0.05, "RPBE": 0.05}, "in r²SCAN": {"parts": ["Mo vacancy", "Si on Mo's site"], "the parts' distances from each other, from an antisite's lattice site": [5.46], "its vibrations' entropy over form 1's, with thermal expansion, in k": 0.8, "its share of these defects at 300 °C": 0.17}}, {"form": 3, "energy, eV": {"r²SCAN": 0.08, "PBEsol": 0.05, "RPBE": 0.04}, "in r²SCAN": {"parts": ["Mo vacancy", "Si on Mo's site"], "the parts' distances from each other, from an antisite's lattice site": [5.46], "its vibrations' entropy over form 1's, with thermal expansion, in k": -0.8, "its share of these defects at 300 °C": 0.03}}, {"form": 4, "energy, eV": {"r²SCAN": 0.1, "PBEsol": 0.08, "RPBE": 0.07}, "in r²SCAN": {"parts": ["Mo vacancy", "Si on Mo's site"], "the parts' distances from each other, from an antisite's lattice site": [4.57], "its vibrations' entropy over form 1's, with thermal expansion, in k": -0.2, "its share of these defects at 300 °C": 0.08}}], "hops, with energies likewise": [{"hop": 1, "from form": 1, "to form": 1, "moves": ["Si goes 3.16 Å along about ⟨21-1⟩, from Mo's site to Mo's site"], "saddle, eV": {"r²SCAN": 0.54, "PBEsol": 0.6, "RPBE": 0.49}}, {"hop": 2, "from form": 1, "to form": 1, "moves": ["Mo goes 2.11 Å along about ⟨010⟩, from Mo's site to Mo's site"], "saddle, eV": {"r²SCAN": 1.14, "PBEsol": 1.08, "RPBE": 1.01}}, {"hop": 3, "from form": 1, "to form": 1, "moves": ["Mo goes 3.06 Å along about ⟨-112⟩, from Mo's site to Mo's site"], "saddle, eV": {"r²SCAN": 1.66, "PBEsol": 1.66, "RPBE": 1.47}, "r²SCAN Vineyard prefactor from form 1, THz": 4.5}], "directions": {"in any direction": {"the hops in one period of r²SCAN's route, each in some orientation and sense": [3, 2, 3, 1, 3, 2, 3, 1], "limiting hop": {"r²SCAN": 3, "PBEsol": 3, "RPBE": 3}, "migration barrier, eV": {"r²SCAN": 1.66, "PBEsol": 1.66, "RPBE": 1.47, "spread": "0.19 eV, or 12% of their mean size"}, "activation energy, with its formation, eV": {"r²SCAN": 5.44, "PBEsol": 5.47, "RPBE": 4.88, "spread": "0.59 eV, or 11% of their mean size"}, "r²SCAN migration volume": 1.8, "rates": {"r²SCAN unstable mode, i THz": 1.6, "r²SCAN Vineyard prefactor from form 1, in the fixed cell, THz": 4.5, "prefactor with thermal expansion, as used, THz": 8.8, "log10 of the passages over one such saddle each way, per second, over the number of defects in the lowest form": {"100 °C": {"r²SCAN": -9.5, "PBEsol": -9.5, "RPBE": -7.0, "spread": 2.5}, "300 °C": {"r²SCAN": -1.7, "PBEsol": -1.7, "RPBE": 0.0, "spread": 1.7}, "400 °C": {"r²SCAN": 0.5, "PBEsol": 0.5, "RPBE": 1.9, "spread": 1.4}}}, "log10 of the defect's own diffusion coefficient at 300 °C, in cm²/s": {"r²SCAN": -17.6, "PBEsol": -17.7, "RPBE": -16.1}, "limiting saddle, in r²SCAN": {"moving atoms": [{"element": "Mo", "off the straight line": 0.57, "neighbours": {"Si": "2 at 2.41, 1 at 2.52", "Mo": "2 at 2.59, 2 at 2.90"}, "Bader charge": 0.09, "Bader volume": 16.8}], "structure": {"elements, in order": "Si33Mo94", "positions": [[12.3509, 2.2739, -7.1719], [0.041, -0.0314, -0.0314], [7.3398, 2.4533, -2.4581], [4.8881, 0.01, -4.8803], [7.3327, 2.465, 2.4471], [4.8646, 0.0249, 0.0041], [17.1263, 2.4521, -2.4218], [4.9028, -0.0036, 4.8941], [17.0692, 7.311, -7.3319], [4.8371, 4.8623, 0.0024], [12.2057, 2.4411, -2.427], [9.778, 0.0327, -4.9042], [12.206, 2.4494, 2.4389], [9.7909, 0.0067, -0.0051], [12.2193, 2.4938, 7.3739], [9.7792, 0.0139, 4.9002], [12.2105, 7.3598, -2.4231], [9.8197, 4.8933, -4.9319], [12.2248, 7.3188, 2.4221], [9.7752, 4.8801, 0.0031], [21.9863, 7.3279, -2.4423], [9.7671, 4.8798, 4.8691], [17.062, 2.4828, 2.4735], [14.6369, -0.0246, 0.006], [17.0901, 7.3448, -2.4521], [14.6538, 4.8926, -4.8836], [17.1186, 7.3065, 2.4379], [14.6447, 4.8989, 0.0199], [17.1037, 7.33, 7.3222], [14.6856, 4.8846, 4.865], [21.9561, 7.2789, 2.4396], [19.3676, 5.025, -0.1539], [19.1967, 2.1037, 1.2209], [9.8109, 2.4829, -6.2079], [2.4268, 1.4368, 0.0324], [3.6995, -0.0346, 2.4555], [10.999, -0.0456, -7.3109], [14.6595, 2.4567, 6.1002], [4.8876, 2.4417, -1.2126], [17.1272, 3.6766, 4.876], [7.3357, 1.2274, -4.8982], [8.5526, 0.021, -2.4567], [6.1114, 0.0159, -2.4427], [4.892, 2.4425, 1.2074], [14.6877, 2.4436, -6.0799], [7.3229, 3.6651, -0.0064], [7.3376, 1.2366, 0.0006], [8.5625, 0.0117, 2.4414], [6.1304, 0.0081, 2.4437], [14.6649, 2.4419, -3.6458], [14.6458, 2.4425, -1.2124], [17.0952, 3.6673, -4.8764], [7.3469, 1.2267, 4.8987], [8.5534, 0.0098, 7.3402], [15.8769, 0.001, -2.4342], [24.3919, 7.2981, 1.221], [14.6412, 7.3387, -6.0992], [26.8583, 8.5344, 0.0052], [7.3175, 6.1021, -0.0015], [8.5217, 4.8895, 2.4385], [15.7838, 4.8767, -7.3283], [9.7892, 2.4526, -3.7023], [9.7718, 2.4473, -1.2348], [12.2413, 3.6839, -4.8442], [12.2273, 1.2006, -4.8377], [13.4387, -0.0136, -2.4258], [10.9931, 0.0015, -2.4495], [9.7723, 2.4464, 1.221], [9.7732, 2.4459, 3.6768], [12.2179, 3.666, 0.001], [12.2154, 1.1958, 0.0035], [13.428, -0.0084, 2.4435], [10.991, -0.003, 2.4484], [9.7785, 2.4634, 6.1443], [19.5767, 2.485, -1.118], [12.2216, 3.6724, 4.882], [12.2144, 1.2322, 4.8962], [3.6747, 0.0332, -2.4379], [11.0025, 0.0335, 7.3339], [19.5504, 7.3336, 6.1096], [9.774, 7.3242, -1.2232], [21.9792, 8.5627, 4.8852], [12.2338, 6.1097, -4.853], [13.4279, 4.8935, -2.419], [10.9983, 4.8957, -2.44], [9.7662, 7.3215, 1.2241], [19.5363, 7.3199, -6.1135], [12.2232, 8.6488, 0.0122], [12.21, 6.1402, -0.0003], [13.4661, 4.8841, 2.4423], [10.9919, 4.892, 2.4409], [19.5356, 7.339, -3.68], [19.5373, 7.3618, -1.246], [21.9894, 8.5377, -4.8818], [12.2193, 6.102, 4.861], [13.4356, 4.9079, 7.2949], [20.7777, 4.9154, -2.4816], [14.6473, 2.4403, 1.2179], [14.65, 2.4481, 3.6651], [17.048, 3.6731, -0.0149], [17.0828, 1.2184, 0.0022], [8.5443, -0.0108, -7.3281], [15.8603, -0.0034, 2.4368], [14.6505, 7.3398, -3.6585], [14.6441, 7.3499, -1.22], [17.0948, 8.551, -4.8917], [17.0802, 6.1128, -4.9001], [18.2943, 4.9014, -2.4881], [15.8636, 4.8957, -2.4441], [14.6651, 7.3392, 1.221], [14.6757, 7.3182, 3.662], [17.1018, 8.5724, -0.0017], [17.0591, 6.1414, -0.0135], [18.5303, 4.8685, 2.4096], [15.9746, 4.8974, 2.4298], [14.6657, 7.3246, 6.1005], [24.4324, 7.3153, -1.2267], [17.1096, 8.5533, 4.8846], [17.1269, 6.1167, 4.8798], [8.5581, 4.8885, -2.4542], [15.8887, 4.8854, 7.3246], [19.5362, 7.3339, 1.2346], [19.5355, 7.3296, 3.6546], [21.9704, 8.4579, 0.0025], [21.9524, 5.9336, -0.0444], [13.2595, 4.8585, -7.2815], [20.9811, 3.8871, 1.2208]]}}}}, "for reference, copper's vacancy, calculated alike": {"migration barrier, eV": {"r²SCAN": 0.81, "PBEsol": 0.82, "RPBE": 0.69}, "activation energy, with its formation, eV": {"r²SCAN": 1.96, "PBEsol": 2.07, "RPBE": 1.68}}, "run_times": ["r²SCAN relaxation of the crystal, and its stresses in each functional, in our DFT code (8 atoms): 29 s on 16 vCPUs (AMD EPYC).", "r²SCAN relaxation in our DFT code, 6 runs (127 to 128 atoms): 15 to 212 s each on 16 vCPUs (AMD EPYC).", "r²SCAN single point, with a search for lower electronic states, in our DFT code, 8 runs (127 to 128 atoms): 24 to 32 s each on one H200.", "PBEsol single point, with a search for lower electronic states, in our DFT code, 8 runs (127 to 128 atoms): 14 to 22 s each on one H200.", "RPBE single point, with a search for lower electronic states, in our DFT code, 7 runs (127 to 128 atoms): 15 to 25 s each on one H200.", "r²SCAN vibrations in our DFT code, 4 runs (127 to 128 atoms): 13 to 1,501 s each on one H200.", "search for forms and paths on a learned potential (127 atoms): 3,199 s on 16 vCPUs (AMD EPYC).", "r²SCAN single points on proposed structures in our DFT code, 3 runs (127 atoms): 220 to 571 s each on 16 vCPUs (AMD EPYC).", "r²SCAN climbing-image elastic band in our DFT code, 3 runs (127 atoms): 33 to 45 s each on one H200.", "RPBE single point, with a search for lower electronic states, in our DFT code (127 atoms): 21 s on one H100."]}